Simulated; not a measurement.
{"formula": "Al4As2O9", "space_group": "Pbam", "property": "band gap", "method": {"name": "HSE06, without phonons or spin–orbit coupling, but for the values that name the coupling", "program": "dft"}, "notes": ["HSE06's band edges were sought on its k-mesh, at points where the ground state's bands lie at or near their edges, and where its own levels pointed to a narrower gap. So a place that symmetry doesn't fix is usually taken from those bands, and is only rough.", "Coordinates of k are in the reciprocal axes of the conventional cell."], "values": {"band_gap_eV": 5.23, "gap_type": "indirect", "valence_top_at": "near k = (0.07, 0.15, 0.01)", "conduction_bottom_at": "zone-boundary point k = (0, 0, 0.5)", "least_direct_gap_eV": 5.3, "least_direct_gap_at": "zone-boundary point k = (0, 0, 0.5)", "band_gap_with_spin_orbit_eV": 5.23}, "structure": {"cell": {"a": 7.679, "b": 7.884, "c": 5.58}, "sites": [["Al", "4e", 0, 0, 0.2423], ["Al", "4g", 0.1519, 0.3413, 0], ["As", "4h", 0.1951, 0.6901, 0.5], ["O", "2c", 0, 0.5, 0], ["O", "4g", 0.1286, 0.9046, 0], ["O", "4h", 0.1385, 0.9143, 0.5], ["O", "8i", 0.1438, 0.2037, 0.2607]], "relaxed_in": "r²SCAN", "starting_structure": "a guess, made by putting other elements into another crystal's structure, and relaxing or resizing it with learned potentials"}, "ground_state": {"method": "r²SCAN", "program": "dft", "energy_above_hull_meV_per_atom": 0, "band_gap_eV": 4.34, "magnetic_order": "none"}, "notes_on_the_results": {"notes": ["Spin–orbit coupling doesn't change the gap in r²SCAN on this structure, and so is taken not to change HSE06's."], "on_the_method": {"known_error": "In our tests on crystals other than halides to which it gave 4 to 6 eV, HSE06 missed 14 measured band gaps by 0.4 eV on average, nearly always too narrow, and 28 edges of absorption by as much, either way."}}, "run_times": {"this_property": ["HSE06 single point with band energies (30 atoms, 16 k-points, bands at 1 k-point): 27 s on 16 vCPUs (AMD EPYC).", "r²SCAN+SOC single point with band energies (30 atoms, 24 k-points, with a search for the band edges over many further k-points): 18 s on 16 vCPUs (AMD EPYC).", "Together these used 12 vCPU-minutes.", "Of these, the runs added for a study of the band edges with spin–orbit coupling (methods run: r²SCAN+SOC) used 4.8 vCPU-minutes.", "A calculation may also rest on runs that weren't added for it."]}}